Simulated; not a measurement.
{"material": "W2N", "structure_type": "fcc metal with ordered N in half of its octahedral holes", "space_group": "I4_1/amd (141)", "method": "Plane-wave PAW DFT, on a perfect, fully ordered crystal. r²SCAN, PBEsol and RPBE each relaxed it at 0 K within its space group, and searched its primitive cell for a lower electronic or magnetic state. Each keeps its own lattice. The main method is r²SCAN, whose lattice and moments any further method takes, with no such search. Spin–orbit coupling is left out unless it's named. The values are thermal means at 295 K over the interpolated bands' Fermi surface, of both spins. ρλ is the resistivity times the mean free path if every state has the same path, and at equal specularity and reflection a lower one usually means that walls and grain boundaries cost less. Its mean is that of the mean conductivity. The ballistic conductance is per area of the named plane. Sheets are counted in the double-zone scheme where the space group sticks bands together. A separate HSE06 run did search for a lower state, and the doubts give its result. These values have no lab check of their own.", "conventional_cell_by_method": {"r²SCAN": {"a_A": 4.2883, "c_A": 7.8582}, "PBEsol": {"a_A": 4.2499, "c_A": 7.9092}, "RPBE": {"a_A": 4.3128, "c_A": 7.9902}}, "primitive_cell_in_r²SCAN": {"vectors_A": [[-2.1442, 2.1442, 3.9291], [2.1442, -2.1442, 3.9291], [2.1442, 2.1442, -3.9291]], "fractional_sites": [["W", 0.2682, 0.2682, 0.0], ["W", 0.0182, 0.5182, 0.5], ["W", 0.4818, 0.9818, 0.5], ["W", 0.7318, 0.7318, 0.0], ["N", 0.0, 0.0, 0.0], ["N", 0.75, 0.25, 0.5]]}, "doubts": ["Some of these results are doubtful; see the notes after them."], "by_method": {"r²SCAN": {"rho_lambda_1e-16_ohm_m2": {"along a": 8.13, "along c": 10.5, "mean": 8.79}, "ballistic_conductance_1e15_S_m2": {"(001)": 0.731, "(100)": 0.882, "(110)": 0.877, "(101)": 0.873, "(111)": 0.876, "mean over all planes": 0.853}, "area_of_both_spins_per_A2": 34.8, "mean_speed_1e5_m_s": 5.54, "states_per_eV_and_atom": 0.502}, "PBEsol": {"rho_lambda_1e-16_ohm_m2": {"along a": 7.67, "along c": 9.25, "mean": 8.13}, "ballistic_conductance_1e15_S_m2": {"(001)": 0.82, "(100)": 0.944, "(110)": 0.938, "(101)": 0.938, "(111)": 0.94, "mean over all planes": 0.922}, "area_of_both_spins_per_A2": 37.6, "mean_speed_1e5_m_s": 5.36, "states_per_eV_and_atom": 0.563}, "RPBE": {"rho_lambda_1e-16_ohm_m2": {"along a": 7.99, "along c": 9.79, "mean": 8.52}, "ballistic_conductance_1e15_S_m2": {"(001)": 0.775, "(100)": 0.903, "(110)": 0.896, "(101)": 0.898, "(111)": 0.899, "mean over all planes": 0.881}, "area_of_both_spins_per_A2": 35.9, "mean_speed_1e5_m_s": 5.15, "states_per_eV_and_atom": 0.578}, "r²SCAN with spin–orbit coupling": {"rho_lambda_1e-16_ohm_m2": {"along a": 8.4, "along c": 11.3, "mean": 9.18}, "ballistic_conductance_1e15_S_m2": {"(001)": 0.686, "(100)": 0.851, "(110)": 0.848, "(101)": 0.837, "(111)": 0.843, "mean over all planes": 0.817}, "area_of_both_spins_per_A2": 33.3, "mean_speed_1e5_m_s": 5.05, "states_per_eV_and_atom": 0.53}, "LAK": {"rho_lambda_1e-16_ohm_m2": {"along a": 8.28, "along c": 10.7, "mean": 8.94}, "ballistic_conductance_1e15_S_m2": {"(001)": 0.715, "(100)": 0.867, "(110)": 0.861, "(101)": 0.859, "(111)": 0.86, "mean over all planes": 0.839}, "area_of_both_spins_per_A2": 34.2, "mean_speed_1e5_m_s": 5.64, "states_per_eV_and_atom": 0.482}, "TASK": {"rho_lambda_1e-16_ohm_m2": {"along a": 8.25, "along c": 10.6, "mean": 8.9}, "ballistic_conductance_1e15_S_m2": {"(001)": 0.723, "(100)": 0.871, "(110)": 0.864, "(101)": 0.862, "(111)": 0.864, "mean over all planes": 0.842}, "area_of_both_spins_per_A2": 34.3, "mean_speed_1e5_m_s": 5.82, "states_per_eV_and_atom": 0.471}, "HSE06": {"rho_lambda_1e-16_ohm_m2": {"along a": 8.3, "along c": 10.7, "mean": 8.97}, "ballistic_conductance_1e15_S_m2": {"(001)": 0.712, "(100)": 0.865, "(110)": 0.86, "(101)": 0.855, "(111)": 0.858, "mean over all planes": 0.836}, "area_of_both_spins_per_A2": 34.1, "mean_speed_1e5_m_s": 6.45, "states_per_eV_and_atom": 0.418}}, "mean_rho_lambda": {"range_across_methods_as_percent_of_their_mean": 12.0, "over_copper's_in_the_same_functional": {"r²SCAN": 1.34, "PBEsol": 1.25, "RPBE": 1.23, "r²SCAN with spin–orbit coupling": 1.39, "LAK": 1.36, "TASK": 1.35, "HSE06": 1.36}}, "sheets_in_r²SCAN_at_0_K_with_at_least_1_percent_of_the_area": [{"copies": 1, "form": "open", "percent_of_the_area": 33.0, "mean_speed_1e5_m_s": 5.63}, {"copies": 1, "form": "closed, around electrons", "percent_of_the_area": 23.0, "mean_speed_1e5_m_s": 5.96}, {"copies": 1, "form": "closed, around electrons", "percent_of_the_area": 20.0, "mean_speed_1e5_m_s": 4.91}, {"copies": 1, "form": "closed, around electrons", "percent_of_the_area": 18.0, "mean_speed_1e5_m_s": 5.6}, {"copies": 1, "form": "closed, around electrons", "percent_of_the_area": 2.3, "mean_speed_1e5_m_s": 5.71}, {"copies": 2, "form": "closed, around holes", "percent_of_the_area": 4.5, "mean_speed_1e5_m_s": 5.07}], "percent_of_the_projected_states_within_0.1_eV_of_the_Fermi_level_in_r²SCAN": {"W s": 2, "W p": 2, "W d": 87, "N s": 1, "N p": 8}, "notes_on_the_results": {"doubts": ["In r²SCAN, PBEsol, RPBE and r²SCAN with spin–orbit coupling the program warned that its phonons hadn't converged with their meshes.", "Its lattice has imaginary harmonic phonons at 295 K in r²SCAN, PBEsol, RPBE and r²SCAN with spin–orbit coupling, of up to 7i meV. Whether the real crystal keeps this structure wasn't calculated.", "In HSE06 the program warned of a possible lower state, with a gap or unpaired spins, though true metals can get that warning too. A search of the primitive cell found none."]}, "run_times": ["r²SCAN relaxation of the crystal, with a search for lower electronic states, in the DFT code (6 atoms): 276 s on 16 vCPUs (AMD EPYC).", "PBEsol relaxation of the crystal, with a search for lower electronic states, in the DFT code (6 atoms): 237 s on 16 vCPUs (AMD EPYC).", "RPBE relaxation of the crystal, with a search for lower electronic states, in the DFT code (6 atoms): 215 s on 16 vCPUs (AMD EPYC).", "r²SCAN Fermi surface, in the DFT code (6 atoms): 35 s on 16 vCPUs (AMD EPYC).", "PBEsol Fermi surface, in the DFT code (6 atoms): 12 s on 16 vCPUs (AMD EPYC).", "RPBE Fermi surface, in the DFT code (6 atoms): 24 s on 16 vCPUs (AMD EPYC).", "r²SCAN with spin–orbit coupling Fermi surface, in the DFT code (6 atoms): 56 s on 16 vCPUs (AMD EPYC).", "LAK Fermi surface, in the DFT code (6 atoms): 25 s on 16 vCPUs (AMD EPYC).", "TASK Fermi surface, in the DFT code (6 atoms): 19 s on 16 vCPUs (AMD EPYC).", "HSE06 Fermi surface, in the DFT code (6 atoms): 122 s on 16 vCPUs (AMD EPYC).", "HSE06 Fermi surface after a search for lower electronic states, in the DFT code (6 atoms): 533 s on 16 vCPUs (AMD EPYC)."]}